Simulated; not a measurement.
{"series": "Ordered monolayers: R = 1H,1H,2H,2H-perfluorohexyl; bare Au(111); 3.43 molecules per nm²", "what_changes": "the head", "about": "These values are gathered from the members' own records, and the series may have further members that aren't given here. A pair of members is compared in the methods that have both. The methods disagree on it if two put it in opposite orders, each by more than any stated margin, and it's otherwise too close to tell if one is within that margin. Signs are counted likewise. A percentage is null where the mean size is within the margin. Agreement between methods doesn't show that they're right.", "quantities": [{"quantity": "the energy of the equation, per molecule, in eV", "methods_and_checks": ["Plane-wave PAW DFT in VASP 6.6.1, at 0 K with no vibrations. rev-vdW-DF2 relaxed the structures, and r²SCAN+rVV10, optB88-vdW and BEEF-vdW are single points on those. These calculations missed our marks against measured monolayers, as their changes of work function are off by 69 to 87%, mostly too negative, and their energies are unchecked. A second, harder search of 55 random layers found a packing over 0.1 eV lower for 3 of them, by up to 0.3 eV (16%). It moved their changes of work function, which depend strongly on the packing, by about 0.14 eV (12%) on average, and by up to 1.6 eV."], "members": [{"member": "R–COOH → RCOO* + ½ H₂", "rev-vdW-DF2": -0.13, "r²SCAN+rVV10": -0.32, "optB88-vdW": -0.45, "BEEF-vdW": 0.04}, {"member": "R–PO(OH)₂ → RPO₃H* + ½ H₂", "rev-vdW-DF2": -0.79, "r²SCAN+rVV10": -1.05, "optB88-vdW": -1.16, "BEEF-vdW": -0.46}, {"member": "R–SH → RS* + ½ H₂", "rev-vdW-DF2": -1.02, "r²SCAN+rVV10": -1.2, "optB88-vdW": -1.25, "BEEF-vdW": -0.62}], "agreement": {"margin": 0.1, "all methods": {"on_each_member's_sign": {"agree": 2, "disagree": 0, "too_close_to_tell": 1}, "on_each_pair's_order": {"agree": 2, "disagree": 0, "too_close_to_tell": 1}}, "r²SCAN+rVV10 against rev-vdW-DF2": {"on_each_member's_sign": {"agree": 3, "disagree": 0}, "on_each_pair's_order": {"agree": 3, "disagree": 0}, "mean_difference": -0.21, "mean_absolute_difference_as_percent_of_the_mean_size": 32.5, "mean_absolute_difference_in_changes_between_members_as_percent_of_their_mean_size": 9.0}, "optB88-vdW against rev-vdW-DF2": {"on_each_member's_sign": {"agree": 3, "disagree": 0}, "on_each_pair's_order": {"agree": 2, "disagree": 0, "too_close_to_tell": 1}, "mean_difference": -0.307, "mean_absolute_difference_as_percent_of_the_mean_size": 47.4, "mean_absolute_difference_in_changes_between_members_as_percent_of_their_mean_size": 15.7}, "BEEF-vdW against rev-vdW-DF2": {"on_each_member's_sign": {"agree": 2, "disagree": 0, "too_close_to_tell": 1}, "on_each_pair's_order": {"agree": 3, "disagree": 0}, "mean_difference": 0.3, "mean_absolute_difference_as_percent_of_the_mean_size": 46.4, "mean_absolute_difference_in_changes_between_members_as_percent_of_their_mean_size": 25.8}}}, {"quantity": "the change of work function, in eV", "methods_and_checks": ["Plane-wave PAW DFT in VASP 6.6.1, at 0 K with no vibrations. rev-vdW-DF2 relaxed the structures, and r²SCAN+rVV10, optB88-vdW and BEEF-vdW are single points on those. These calculations missed our marks against measured monolayers, as their changes of work function are off by 69 to 87%, mostly too negative, and their energies are unchecked. A second, harder search of 55 random layers found a packing over 0.1 eV lower for 3 of them, by up to 0.3 eV (16%). It moved their changes of work function, which depend strongly on the packing, by about 0.14 eV (12%) on average, and by up to 1.6 eV."], "members": [{"member": "R–COOH → RCOO* + ½ H₂", "rev-vdW-DF2": 1.0, "r²SCAN+rVV10": 1.14, "optB88-vdW": 1.07, "BEEF-vdW": 1.25}, {"member": "R–PO(OH)₂ → RPO₃H* + ½ H₂", "rev-vdW-DF2": 0.77, "r²SCAN+rVV10": 0.92, "optB88-vdW": 0.84, "BEEF-vdW": 1.03}, {"member": "R–SH → RS* + ½ H₂", "rev-vdW-DF2": 0.2, "r²SCAN+rVV10": 0.3, "optB88-vdW": 0.25, "BEEF-vdW": 0.42}], "agreement": {"margin": 0.3, "all methods": {"on_each_member's_sign": {"agree": 2, "disagree": 0, "too_close_to_tell": 1}, "on_each_pair's_order": {"agree": 2, "disagree": 0, "too_close_to_tell": 1}}, "r²SCAN+rVV10 against rev-vdW-DF2": {"on_each_member's_sign": {"agree": 2, "disagree": 0, "too_close_to_tell": 1}, "on_each_pair's_order": {"agree": 2, "disagree": 0, "too_close_to_tell": 1}, "mean_difference": 0.13, "mean_absolute_difference_as_percent_of_the_mean_size": 19.8, "mean_absolute_difference_in_changes_between_members_as_percent_of_their_mean_size": 6.3}, "optB88-vdW against rev-vdW-DF2": {"on_each_member's_sign": {"agree": 2, "disagree": 0, "too_close_to_tell": 1}, "on_each_pair's_order": {"agree": 2, "disagree": 0, "too_close_to_tell": 1}, "mean_difference": 0.0633, "mean_absolute_difference_as_percent_of_the_mean_size": 9.6, "mean_absolute_difference_in_changes_between_members_as_percent_of_their_mean_size": 2.5}, "BEEF-vdW against rev-vdW-DF2": {"on_each_member's_sign": {"agree": 2, "disagree": 0, "too_close_to_tell": 1}, "on_each_pair's_order": {"agree": 2, "disagree": 0, "too_close_to_tell": 1}, "mean_difference": 0.243, "mean_absolute_difference_as_percent_of_the_mean_size": 37.1, "mean_absolute_difference_in_changes_between_members_as_percent_of_their_mean_size": 5.0}}}]}